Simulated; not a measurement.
{"material": "Aea2 Si₂CN₄(100) on P-3m1 BaMg₂Bi₂(0001)", "family": "junctions of semiconductors and insulators", "design": {"substrate": "BaMg2Bi2", "film": "Si2CN4", "fit": 1}, "method": "One abrupt interface between two stoichiometric slabs in vacuum, at 0 K, with the film strained to the substrate. Indices are on the axes of each space group's standard setting. Each crystal was relaxed beforehand in r²SCAN+rVV10 in VASP. The learned potential PET-MAD ranked its faces and endings, and with D3 chose the arrangement, and but for magnetic metals and some other magnets set the film's thinning and inner displacements and each slab's far face, which DFT holds as they are. r²SCAN+rVV10 in our DFT code (PAW, 480 eV, dipole correction) relaxed up to 6 Å on each side of the interface, and the same atoms of each slab alone, for up to three pairs of endings. The values are those of the pair with the highest work of separation less the cost of its two cuts, which is the potential's less what the bare slabs gain in DFT. Band edges are those of the unstrained bulk crystals in HSE06, plus any spin–orbit shift, lined up by the atoms' potentials in each slab's middle, and followed to the interface along any field there. The spin–orbit shifts of BaMg₂Bi₂ are HSE06's own, on that build. They're how far the whole zone's edges move, against the mean potential, when the coupling is turned on.", "check_against_measurements": {"summary": "The valence offsets were compared with published measurements on 103 pairs, whatever face was measured, and the conduction offsets on 40, many of them derived from measured gaps. They were 0.91 and 0.93 eV off (root mean square). Half of the valence offsets were within 0.38 eV, but 19 missed by over 1 eV, and the worst by 3.9 eV. Sorted afterwards, those with a face that is said to be made neutral by a partly filled plane, or with a warning of a field, did no better than predicting no change, and those with a gap of over 6 eV were about 1.2 eV off. The work and the dipole are unchecked. About a fifth of the library was added after this comparison: most of its magnets, ordered alloys and semimetals, every crystal of over 24 atoms, and those with Pr, Nd or a noble gas.", "properties": {"valence offset": {"bar": "missed, with a mean error in a change of 0.92 eV, against a bar of 0.35 and 1.76 for predicting no change", "least_change_taken_as_resolved": "0.95 eV"}, "conduction offset": {"bar": "missed, with a mean error in a change of 0.70 eV, against a bar of 0.35 and 1.42 for predicting no change", "least_change_taken_as_resolved": "0.95 eV"}}}, "known_limit": "Our DFT code often warns that a k-mesh, which is shifted off Γ, lacks the crystal's symmetry. For 107 bulk crystals with that warning, the HSE06 gaps were within 0.1 eV of VASP's. Its effect on the slabs is untested.", "warnings": ["Nothing tests how far the two crystals would react in time, or whether this interface could be grown. Other faces, endings or oxygen contents can give very different values."], "caution": "Some of these results are doubtful; see the notes after them.", "substrate": {"formula": "BaMg2Bi2", "space_group": "P-3m1", "lattice_lengths_A": [4.86, 4.86, 8.248], "face": "(0001)", "cells_in_the_ending": 1, "outer_planes_before_relaxing": "Mg, Bi at 0.9 Å", "on_the_relaxed_bare_face": "each element's outermost atom lies at a depth of 0.0 Å for Mg, 0.6 Å for Bi and 2.9 Å for Ba", "hse06_gap_eV": 0.49, "r2scan_rvv10_gap_without_spin_orbit_coupling_eV": 1.05, "spin_orbit_coupling_included": true, "bare_ionisation_energy_eV": 3.51, "bare_electron_affinity_eV": 3.02}, "film": {"formula": "Si2CN4", "space_group": "Aea2", "lattice_lengths_A": [5.447, 13.937, 4.835], "face": "(100)", "cells_in_the_ending": 1, "outer_planes_before_relaxing": "SiN, CN₂ at 0.7 Å, SiN at 1.3 Å, SiN at 2.8 Å", "on_the_relaxed_bare_face": "each element's outermost atom lies at a depth of 0.0 Å for N, 0.5 Å for C and 0.5 Å for Si", "note": "The lattice lengths are the unstrained crystal's, and the bare levels the strained film's.", "hse06_gap_eV": 5.76, "r2scan_rvv10_gap_without_spin_orbit_coupling_eV": 4.9, "spin_orbit_coupling_included": false, "bare_ionisation_energy_eV": 7.71, "bare_electron_affinity_eV": 1.95}, "fit": "3 cells of Si₂CN₄(100) on 5 of BaMg₂Bi₂(0001), with [001] along [11-20], in 102.3 Å² and 222 atoms; the film is strained by +0.7% and +0.5% in the plane and −0.3% along its normal", "values": {"valence_offset_eV": -3.02, "conduction_offset_eV": 2.26, "work_of_separation_J_per_m2": 1.03, "shortest_distance_across_A": 1.99, "interface_dipole_eV": 1.19, "alignment": "straddling (type I), with the lower conduction edge in BaMg₂Bi₂ and the higher valence edge in BaMg₂Bi₂"}, "standard_errors": {}, "definitions": {"valence_offset_eV": "The film's valence edge less the substrate's.", "conduction_offset_eV": "The film's conduction edge less the substrate's.", "work_of_separation_J_per_m2": "The energy to part the interface into two relaxed slabs, with the film still strained.", "shortest_distance_across_A": "The shortest distance between an atom of the substrate and one of the film.", "interface_dipole_eV": "How far joining raises the film's levels against the substrate's, from where a common vacuum level puts them."}, "search": ["the learned potential PET-MAD, with D3's dispersion, relaxed 32 placings, and has a work of separation of 1.05 J/m² for this one", "BaMg₂Bi₂ ends, before relaxing and in one cell of its face, in Mg, Bi at 0.9 Å", "Si₂CN₄ ends, before relaxing and in one cell of its face, in SiN, CN₂ at 0.7 Å, SiN at 1.3 Å, SiN at 2.8 Å"], "other_endings": [], "bonding": "shortest distance across 1.99 Å (N–Mg, the film's atom first); contacts within 1.17 times their covalent radii and 0.7 Å of both atoms' shortest: N–Mg 6.8 per nm² at 1.99–2.30 Å, Si–Bi 2.9 per nm² at 2.72–2.87 Å, Si–Mg 2.0 per nm² at 2.79–2.91 Å", "structure": {"cell_A": [[4.86, 0.0, 0.0], [-2.43, 21.047, 0.0], [0.0, 0.0, 56.0]], "symbols": "Mg Bi Ba Bi Mg Mg Bi Ba Bi Mg Mg Bi Ba Bi Mg Mg Bi Ba Bi Mg Mg Bi Ba Bi Mg Mg Bi Ba Bi Mg Mg Bi Ba Bi Mg Mg Bi Ba Bi Mg Mg Bi Ba Bi Mg Mg Bi Ba Bi Mg Mg Bi Ba Bi Mg Mg Bi Ba Bi Mg Mg Bi Ba Bi Mg Mg Bi Ba Bi Mg Mg Bi Ba Bi Mg N Si N C N Si N N Si N C N Si N N Si N C N Si N N Si N C N Si N N Si N C N Si N N Si N C N Si N N Si N C N Si N N Si N C N Si N N Si N C N Si N N Si N C N Si N N Si N C N Si N N Si N C N Si N N Si N C N Si N N Si N C N Si N N Si N C N Si N N Si N C N Si N N Si N C N Si N N Si N C N Si N N Si N C N Si N N Si N C N Si N N Si N C N Si N", "substrate_atoms": 75, "positions_from_the_learned_potential_A": [[2.43, 1.41, 7.1], [-0.0, 2.81, 7.66], [0.0, 0.0, 9.96], [2.43, 1.4, 12.16], [0.0, 2.81, 13.09], [2.43, 1.4, 15.11], [0.0, 2.81, 16.04], [0.0, 0.0, 18.22], [2.43, 1.4, 20.41], [0.0, 2.81, 21.34], [2.43, 1.4, 23.35], [0.0, 2.81, 24.29], [4.65, 0.03, 26.42], [1.73, 1.46, 28.83], [4.11, 2.6, 30.0], [-0.0, 5.61, 7.1], [2.43, 7.02, 7.66], [2.43, 4.21, 9.96], [0.0, 5.61, 12.16], [2.43, 7.02, 13.09], [0.0, 5.61, 15.11], [2.43, 7.02, 16.04], [2.43, 4.21, 18.22], [0.0, 5.61, 20.41], [2.43, 7.02, 21.34], [0.0, 5.61, 23.35], [2.43, 7.02, 24.29], [2.14, 4.28, 26.75], [-0.49, 5.69, 29.13], [1.98, 7.27, 29.57], [2.43, 9.82, 7.1], [-0.0, 11.23, 7.66], [0.0, 8.42, 9.96], [2.43, 9.82, 12.16], [0.0, 11.22, 13.09], [2.43, 9.82, 15.11], [0.0, 11.22, 16.04], [0.0, 8.42, 18.22], [2.43, 9.82, 20.41], [0.0, 11.22, 21.34], [2.43, 9.82, 23.35], [0.0, 11.22, 24.29], [0.09, 8.45, 26.46], [2.7, 9.84, 28.54], [0.37, 9.85, 30.2], [-0.0, 14.03, 7.1], [2.43, 15.44, 7.66], [2.43, 12.63, 9.96], [0.0, 14.03, 12.16], [2.43, 15.43, 13.09], [0.0, 14.03, 15.11], [2.43, 15.43, 16.04], [2.43, 12.63, 18.22], [0.0, 14.03, 20.41], [2.43, 15.43, 21.34], [0.0, 14.03, 23.35], [2.43, 15.43, 24.29], [2.91, 12.72, 26.76], [0.68, 14.09, 29.06], [-1.75, 15.71, 29.41], [2.43, 18.24, 7.1], [-0.0, 19.64, 7.66], [0.0, 16.84, 9.96], [2.43, 18.24, 12.16], [0.0, 19.64, 13.09], [2.43, 18.24, 15.11], [0.0, 19.64, 16.04], [0.0, 16.84, 18.22], [2.43, 18.24, 20.41], [0.0, 19.64, 21.34], [2.43, 18.24, 23.35], [0.0, 19.64, 24.29], [0.05, 16.82, 26.43], [2.42, 18.29, 28.33], [-0.08, 19.55, 29.26], [1.12, 15.84, 48.9], [-0.36, 16.2, 48.39], [-1.06, 17.71, 48.42], [-0.84, 18.92, 48.4], [1.71, 13.09, 48.37], [1.84, 14.74, 47.88], [-1.33, 15.04, 47.61], [1.11, 14.82, 46.27], [-0.57, 14.45, 46.14], [-0.82, 12.79, 45.92], [1.65, 18.63, 45.66], [1.63, 17.45, 45.42], [1.86, 15.79, 45.06], [-1.32, 15.4, 44.89], [1.11, 15.42, 43.55], [-0.56, 15.8, 43.39], [-0.82, 17.44, 43.06], [-0.78, 18.62, 42.87], [1.62, 12.79, 42.67], [1.87, 14.44, 42.34], [-1.32, 14.82, 42.19], [1.11, 14.81, 40.83], [-0.56, 14.44, 40.68], [-0.81, 12.79, 40.35], [1.64, 18.62, 40.15], [1.61, 17.44, 39.96], [1.87, 15.8, 39.63], [-1.32, 15.42, 39.47], [1.11, 15.42, 38.11], [-0.56, 15.8, 37.96], [-0.82, 17.44, 37.63], [-0.78, 18.62, 37.44], [1.62, 12.79, 37.24], [1.87, 14.44, 36.91], [-1.32, 14.82, 36.76], [1.06, 14.82, 35.41], [-0.61, 14.47, 35.23], [-0.83, 12.82, 34.83], [1.62, 18.65, 34.71], [1.51, 17.46, 34.57], [1.75, 15.82, 34.21], [-1.42, 15.49, 34.09], [0.92, 15.44, 32.71], [-0.73, 15.9, 32.56], [-0.77, 17.67, 32.38], [-0.64, 18.76, 31.92], [1.85, 12.83, 32.15], [1.75, 14.48, 31.53], [-1.6, 15.2, 31.33], [3.55, 8.82, 48.9], [2.07, 9.19, 48.39], [1.37, 10.7, 48.42], [1.59, 11.9, 48.4], [4.14, 6.07, 48.37], [-0.59, 7.72, 47.88], [1.1, 8.02, 47.61], [3.54, 7.8, 46.27], [1.86, 7.44, 46.14], [1.61, 5.77, 45.92], [-0.78, 11.61, 45.66], [-0.8, 10.43, 45.42], [-0.57, 8.78, 45.06], [1.11, 8.38, 44.89], [3.54, 8.41, 43.55], [1.87, 8.78, 43.39], [1.61, 10.43, 43.06], [1.65, 11.61, 42.87], [4.05, 5.78, 42.67], [-0.56, 7.42, 42.34], [1.11, 7.8, 42.19], [3.54, 7.79, 40.83], [1.87, 7.42, 40.68], [1.62, 5.78, 40.35], [-0.79, 11.61, 40.15], [-0.82, 10.43, 39.96], [-0.56, 8.78, 39.63], [1.11, 8.4, 39.47], [3.54, 8.41, 38.11], [1.87, 8.78, 37.96], [1.61, 10.43, 37.63], [1.65, 11.61, 37.44], [4.05, 5.78, 37.24], [-0.56, 7.42, 36.91], [1.11, 7.8, 36.76], [3.54, 7.84, 35.39], [1.86, 7.45, 35.25], [1.68, 5.8, 34.89], [-0.84, 11.64, 34.62], [-0.91, 10.45, 34.36], [-0.6, 8.8, 34.15], [1.1, 8.45, 34.03], [3.5, 8.35, 32.6], [1.83, 8.77, 32.5], [1.44, 10.44, 32.01], [1.68, 11.65, 32.13], [-0.42, 5.74, 32.62], [-0.46, 7.16, 31.62], [1.01, 7.94, 31.26], [1.12, 1.81, 48.9], [4.5, 2.17, 48.39], [3.8, 3.68, 48.42], [4.02, 4.89, 48.4], [-0.72, 20.1, 48.37], [1.84, 0.71, 47.88], [3.53, 1.01, 47.61], [1.11, 0.79, 46.27], [4.29, 0.42, 46.14], [1.61, 19.8, 45.92], [1.65, 4.59, 45.66], [1.63, 3.42, 45.42], [1.86, 1.76, 45.06], [3.54, 1.36, 44.89], [1.11, 1.39, 43.55], [4.3, 1.77, 43.39], [4.04, 3.41, 43.06], [4.08, 4.59, 42.87], [-0.81, 19.81, 42.67], [1.87, 0.41, 42.34], [3.54, 0.79, 42.19], [1.11, 0.78, 40.83], [4.3, 0.41, 40.68], [1.62, 19.81, 40.35], [1.64, 4.59, 40.15], [1.61, 3.41, 39.96], [1.87, 1.77, 39.63], [3.54, 1.39, 39.47], [1.11, 1.39, 38.11], [4.3, 1.77, 37.96], [4.04, 3.41, 37.63], [4.08, 4.59, 37.44], [-0.81, 19.81, 37.24], [1.87, 0.41, 36.91], [3.54, 0.79, 36.76], [1.16, 0.81, 35.39], [4.35, 0.42, 35.28], [1.67, 19.85, 34.82], [1.72, 4.61, 34.7], [1.69, 3.42, 34.47], [1.97, 1.77, 34.2], [3.66, 1.46, 34.1], [1.26, 1.29, 32.69], [4.46, 1.68, 32.59], [4.36, 3.38, 32.08], [-0.44, 4.56, 32.38], [-0.49, 19.85, 31.34], [2.13, 0.55, 31.38], [3.75, 0.94, 31.3]], "relaxed_positions_A": [[2.43, 1.41, 7.1], [-0.0, 2.81, 7.66], [0.0, 0.0, 9.96], [2.43, 1.4, 12.16], [0.0, 2.81, 13.09], [2.43, 1.4, 15.11], [0.0, 2.81, 16.04], [0.0, 0.0, 18.22], [2.43, 1.4, 20.41], [0.0, 2.81, 21.34], [2.43, 1.4, 23.35], [0.0, 2.81, 24.29], [4.72, -0.03, 26.35], [1.61, 1.5, 28.83], [3.99, 2.67, 29.99], [-0.0, 5.61, 7.1], [2.43, 7.02, 7.66], [2.43, 4.21, 9.96], [0.0, 5.61, 12.16], [2.43, 7.02, 13.09], [0.0, 5.61, 15.11], [2.43, 7.02, 16.04], [2.43, 4.21, 18.22], [0.0, 5.61, 20.41], [2.43, 7.02, 21.34], [0.0, 5.61, 23.35], [2.43, 7.02, 24.29], [2.32, 4.21, 26.58], [-0.54, 5.7, 29.14], [1.96, 7.29, 29.53], [2.43, 9.82, 7.1], [-0.0, 11.23, 7.66], [0.0, 8.42, 9.96], [2.43, 9.82, 12.16], [0.0, 11.22, 13.09], [2.43, 9.82, 15.11], [0.0, 11.22, 16.04], [0.0, 8.42, 18.22], [2.43, 9.82, 20.41], [0.0, 11.22, 21.34], [2.43, 9.82, 23.35], [0.0, 11.22, 24.29], [0.08, 8.47, 26.43], [2.73, 9.89, 28.59], [0.37, 9.88, 30.21], [-0.0, 14.03, 7.1], [2.43, 15.44, 7.66], [2.43, 12.63, 9.96], [0.0, 14.03, 12.16], [2.43, 15.43, 13.09], [0.0, 14.03, 15.11], [2.43, 15.43, 16.04], [2.43, 12.63, 18.22], [0.0, 14.03, 20.41], [2.43, 15.43, 21.34], [0.0, 14.03, 23.35], [2.43, 15.43, 24.29], [2.73, 12.69, 26.64], [0.67, 14.11, 29.0], [-1.74, 15.73, 29.38], [2.43, 18.24, 7.1], [-0.0, 19.64, 7.66], [0.0, 16.84, 9.96], [2.43, 18.24, 12.16], [0.0, 19.64, 13.09], [2.43, 18.24, 15.11], [0.0, 19.64, 16.04], [0.0, 16.84, 18.22], [2.43, 18.24, 20.41], [0.0, 19.64, 21.34], [2.43, 18.24, 23.35], [0.0, 19.64, 24.29], [0.1, 16.82, 26.44], [2.47, 18.34, 28.4], [0.0, 19.55, 29.3], [1.09, 15.82, 48.88], [-0.39, 16.19, 48.38], [-1.09, 17.7, 48.41], [-0.87, 18.9, 48.39], [1.68, 13.07, 48.36], [1.81, 14.72, 47.86], [-1.36, 15.02, 47.6], [1.08, 14.8, 46.25], [-0.6, 14.44, 46.13], [-0.85, 12.77, 45.91], [1.62, 18.61, 45.65], [1.6, 17.43, 45.41], [1.84, 15.78, 45.04], [-1.35, 15.38, 44.88], [1.08, 15.41, 43.53], [-0.59, 15.78, 43.38], [-0.85, 17.43, 43.05], [-0.81, 18.61, 42.86], [1.59, 12.78, 42.66], [1.84, 14.42, 42.33], [-1.35, 14.8, 42.17], [1.08, 14.79, 40.82], [-0.59, 14.42, 40.67], [-0.84, 12.78, 40.34], [1.61, 18.61, 40.14], [1.58, 17.43, 39.94], [1.84, 15.78, 39.61], [-1.35, 15.4, 39.46], [1.08, 15.41, 38.1], [-0.59, 15.78, 37.95], [-0.85, 17.43, 37.62], [-0.81, 18.61, 37.43], [1.59, 12.78, 37.23], [1.84, 14.42, 36.9], [-1.35, 14.8, 36.74], [1.04, 14.79, 35.4], [-0.64, 14.46, 35.21], [-0.88, 12.8, 34.83], [1.57, 18.62, 34.71], [1.47, 17.43, 34.59], [1.72, 15.8, 34.18], [-1.45, 15.48, 34.06], [0.89, 15.43, 32.7], [-0.75, 15.9, 32.53], [-0.81, 17.67, 32.36], [-0.66, 18.77, 31.92], [1.85, 12.84, 32.17], [1.74, 14.48, 31.5], [-1.62, 15.2, 31.3], [3.52, 8.81, 48.88], [2.04, 9.17, 48.38], [1.34, 10.68, 48.41], [1.56, 11.89, 48.39], [4.11, 6.05, 48.36], [-0.62, 7.71, 47.86], [1.07, 8.01, 47.6], [3.51, 7.79, 46.25], [1.83, 7.42, 46.13], [1.58, 5.76, 45.91], [-0.81, 11.59, 45.65], [-0.83, 10.42, 45.41], [-0.59, 8.76, 45.04], [1.08, 8.36, 44.88], [3.51, 8.39, 43.53], [1.84, 8.76, 43.38], [1.58, 10.41, 43.05], [1.62, 11.59, 42.86], [4.02, 5.76, 42.66], [-0.59, 7.41, 42.33], [1.08, 7.79, 42.17], [3.51, 7.78, 40.82], [1.84, 7.41, 40.67], [1.59, 5.76, 40.34], [-0.82, 11.59, 40.14], [-0.85, 10.41, 39.94], [-0.59, 8.77, 39.61], [1.08, 8.39, 39.46], [3.51, 8.39, 38.1], [1.84, 8.76, 37.95], [1.58, 10.41, 37.62], [1.62, 11.59, 37.43], [4.02, 5.76, 37.23], [-0.59, 7.41, 36.9], [1.08, 7.79, 36.74], [3.51, 7.82, 35.38], [1.84, 7.43, 35.23], [1.65, 5.77, 34.92], [-0.87, 11.62, 34.62], [-0.92, 10.43, 34.4], [-0.61, 8.77, 34.14], [1.08, 8.41, 34.01], [3.49, 8.35, 32.6], [1.82, 8.78, 32.49], [1.43, 10.44, 32.07], [1.69, 11.66, 32.16], [-0.36, 5.77, 32.61], [-0.46, 7.17, 31.6], [1.0, 7.97, 31.22], [1.09, 1.79, 48.88], [4.47, 2.15, 48.38], [3.77, 3.67, 48.41], [4.0, 4.87, 48.39], [-0.75, 20.09, 48.36], [1.81, 0.69, 47.86], [3.5, 0.99, 47.6], [1.08, 0.77, 46.25], [4.26, 0.41, 46.13], [1.58, 19.79, 45.91], [1.62, 4.58, 45.65], [1.6, 3.4, 45.41], [1.84, 1.75, 45.04], [3.51, 1.35, 44.88], [1.08, 1.37, 43.53], [4.27, 1.75, 43.38], [4.01, 3.39, 43.05], [4.05, 4.58, 42.86], [-0.84, 19.79, 42.66], [1.84, 0.39, 42.33], [3.51, 0.77, 42.17], [1.08, 0.76, 40.82], [4.27, 0.39, 40.67], [1.59, 19.79, 40.34], [1.61, 4.58, 40.14], [1.58, 3.4, 39.94], [1.84, 1.75, 39.61], [3.51, 1.37, 39.46], [1.08, 1.37, 38.1], [4.27, 1.75, 37.95], [4.01, 3.39, 37.62], [4.05, 4.58, 37.43], [-0.84, 19.79, 37.23], [1.84, 0.39, 36.9], [3.51, 0.77, 36.74], [1.13, 0.78, 35.39], [4.31, 0.4, 35.25], [1.62, 19.82, 34.83], [1.69, 4.58, 34.72], [1.66, 3.39, 34.51], [1.93, 1.74, 34.19], [3.62, 1.43, 34.07], [1.22, 1.31, 32.68], [4.41, 1.7, 32.57], [4.3, 3.4, 32.14], [-0.44, 4.58, 32.42], [-0.48, 19.87, 31.37], [2.08, 0.58, 31.34], [3.7, 1.0, 31.26]], "largest_force_eV_per_A": 0.038}, "notes_on_the_results": {"warnings": ["The joined cell has rearranged, moving an atom of Mg in BaMg₂Bi₂ by 1.5 Å, and another search could end elsewhere.", "The comparison with measurements had no search of the whole zone, and took every spin–orbit shift from r²SCAN, so it doesn't test how the edges of BaMg₂Bi₂ are found here."]}, "run_times": ["structure search with the learned potential PET-MAD and D3 (222 atoms): 941 s on 16 vCPUs (AMD EPYC).", "r²SCAN+rVV10 potentials and edges of a bulk crystal in our DFT code, 2 runs (5 to 14 atoms): 4 to 5 s each on 16 vCPUs (AMD EPYC).", "HSE06 band edges of a bulk crystal in our DFT code, 2 runs (5 to 14 atoms): 9 to 16 s each on 16 vCPUs (AMD EPYC).", "r²SCAN+rVV10 relaxation of a slab in our DFT code, 3 runs (75 to 222 atoms): 101 to 1,614 s each on 16 vCPUs (AMD EPYC, Intel Xeon).", "r²SCAN+rVV10 single point of a slab in our DFT code (222 atoms): 365 s on 60 vCPUs (Intel Xeon).", "r²SCAN+rVV10 single point of a slab in our DFT code, 2 runs (75 to 147 atoms): 80 to 154 s each on 16 vCPUs (AMD EPYC, Intel Xeon).", "HSE06 band edges of BaMg₂Bi₂, at listed points and over the zone, in our DFT code (5 atoms): 14 s on 16 vCPUs (Intel Xeon).", "HSE06 band edges of BaMg₂Bi₂ over the zone, without and with spin–orbit coupling, each started from r²SCAN, in our DFT code (5 atoms): 392 s on 16 vCPUs (Intel Xeon).", "HSE06 band edges of Si₂CN₄, at listed points and over the zone, in our DFT code (14 atoms): 15 s on 16 vCPUs (Intel Xeon)."]}